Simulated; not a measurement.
{"property": "binding of a point defect to a dislocation", "host": "Ta", "host_structure": "bcc", "dislocation": "⟨100⟩ edge dislocation", "burgers_vector": "⟨100⟩, 3.28 Å long", "line": "⟨011⟩", "glide_plane": "{011}", "defect": "Hf in place of Ta", "series": ["Substitutes for Ta, and its vacancy, at the ⟨100⟩ edge dislocation in Ta, by defect", "Hf in place of Ta at the dislocations of Ta, by dislocation", "Substitutional Hf at the ⟨100⟩ edge dislocation in bcc elements, by host"], "definition": "The defect's energy in the perfect crystal less that at its best place found at the core, each over the same cell without it, so that a positive value means attraction. The defect is defined by the atoms added and removed, and may take any shape.", "cell": "A periodic cell of 408 atoms, 9.3 Å long along the line, has two straight dislocations of opposite sign. Each lies 19 Å from the nearest other, and the cell was strained to cancel its mean normal stresses across the line, which leaves shear stresses of up to 0.1 GPa. One dislocation takes the defect.", "method": "Plane-wave PAW DFT in our DFT code, at 0 K, with no vibrations or spin–orbit coupling. Every run has a cutoff of 330 eV (the middle of its fade, and below the program's default for many elements), with our DFT code's larger frozen core for Ta, and Gaussian smearing of 0.25 eV. PBEsol relaxed the structures, at its own lattice. The values in r²SCAN and RPBE are single points on those, scaled to each one's own volume. Each supercell's energy follows our DFT code's search for lower electronic states, magnetic ones included. The reference is a perfect supercell of 252 atoms with the same length along the line. Forces are under 0.02 eV/Å, with the atoms over 11 Å across the line from the defect held, on a 1×1×2 k-mesh that is shifted by a quarter step. Half-shifted meshes of 2×2×7 and 3×3×7 in the two cells, run from the same moments with no new search, change PBEsol's binding by +0.01 eV, which is added to each method's value. They also decide between places within 0.08 eV.", "search": "At the core the learned potential PET-MAD made 47 relaxations, from unlike sites and from random leaps. DFT relaxed 4 structures: the lowest of those and some sites picked for their strain or bonding. The perfect crystal was searched likewise, with 1 in DFT.", "known_errors": "This kind of calculation narrowly missed its check against measurements. r²SCAN gave 9 of 13 bindings within a factor of 1.5 (median error 18%), while H in Al, N in Fe, O in Ta and Ag in Al were 36 to 70% too weak. Differences between like cases had 13 of 16 signs right, but a median error of 53%, where 50% was allowed. That covers only the hosts Al, Fe, Ni, Cu, Ag, Ta and W. In a test with embedded-atom potentials, this cell bound a vacancy 25% more strongly in W and 1% more strongly in Fe than a cell over twice as wide. In 5 DFT repeats, a line at least half as long again changed the binding by 0.015 eV (3%) on average. In 11 random cases, a search twice as wide and from another seed changed none by over 0.03 eV (3%). On nine bindings in Al, Cu, Mo and W, eight of them in smaller cells, r²SCAN in VASP differed by 0.012 eV (2%) on average, and by at most 0.035 eV (9%). On 27 in Al, Nb and Ta it differed by 0.029 eV (4%) on average, and most for Fe, whose moments differed too: by 0.12 eV (14%) in Ta, and by 0.23 eV in Nb, where our DFT code found no binding. In 58 tests of r²SCAN, PBEsol and RPBE on small cells, these settings gave forces within 0.5% of those at 600 eV with the default cores.", "binding_energy_eV": {"PBEsol": 1.06, "r²SCAN": 1.11, "RPBE": 1.04}, "agreement": "All find attraction. They span 0.07 eV, or 7% of their mean size.", "by_place": {"about": "PBEsol's binding at each unlike place that it relaxed, on the relaxations' mesh, plus the finer meshes' change of the best place's binding. So the other rows can be 0.1 eV off.", "columns": ["x from the core's middle (Å)", "y", "the clean site's volume (% over the crystal's)", "nearest atoms", "binding (eV)"], "rows": [[0.4, 1.5, 23.6, "9 Ta at 2.71–3.28 Å", 1.06], [-1.3, 1.5, 15.1, "9 Ta at 2.70–3.29 Å", 0.96], [-13.6, -0.2, 0.0, "14 Ta at 2.88–3.29 Å", -0.01, "between the dislocations"], [0.3, -1.1, -9.6, "11 Ta at 2.72–3.27 Å", -0.14]]}, "structures_in_PBEsol": {"about": "Of the main states. Atoms are given in Å from the guest, with z along the line, and at the core y normal to {011}. The crystal's nearest neighbours are 2.84 Å apart. A Löwdin charge depends on its basis, and suits only a comparison of the two places.", "clean_core": {"atoms_unlike_the_crystal's_by_common_neighbour_analysis_in_4.64_ang_of_line": {"other": 10}}, "at_the_core": {"ang_from_the_core's_middle": 1.5, "side": "away from the extra half-plane (stretched)", "clean_site's_Voronoi_volume_percent_over_the_crystal's": 23.6, "nearest_atoms": "9 Ta at 2.71–3.28 Å", "ang_off_its_site": 0.29, "host_atoms_that_moved_over_0.3_bonds": 0, "Lowdin_charge_e": 0.12, "moment_added_to_the_cell_muB": 0.0, "atoms": ["Hf 0.00 0.00 0.00", "Ta -0.01 -2.71 0.00", "Ta -1.81 2.27 0.00", "Ta 1.84 2.30 0.00", "Ta 0.02 2.18 2.31", "Ta 0.02 2.18 -2.32", "Ta 2.29 0.26 2.31", "Ta 2.29 0.26 -2.31", "Ta -2.24 0.24 -2.38", "Ta -2.23 0.24 2.39", "Ta 2.80 -2.11 0.00", "Ta -2.85 -2.11 0.00", "Ta 1.36 -2.30 2.34", "Ta 1.36 -2.30 -2.34", "Ta -1.42 -2.36 -2.30", "Ta -1.42 -2.36 2.30", "Ta -4.00 0.35 0.00", "Ta 4.03 0.34 0.00"]}, "in_the_perfect_crystal": {"nearest_atoms": "14 Ta at 2.89–3.28 Å", "ang_off_its_site": 0.0, "host_atoms_that_moved_over_0.3_bonds": 0, "Lowdin_charge_e": -0.05, "moment_added_to_the_cell_muB": 0.0, "atoms": ["Hf 0.00 0.00 0.00", "Ta 1.67 0.00 -2.36", "Ta -1.67 0.00 2.36", "Ta -1.67 0.00 -2.36", "Ta 1.67 0.00 2.36", "Ta -1.67 -2.36 0.00", "Ta 1.67 2.36 0.00", "Ta 1.67 -2.37 0.00", "Ta -1.67 2.37 0.00", "Ta 0.00 -2.32 -2.31", "Ta 0.00 2.32 2.31", "Ta 0.00 -2.32 2.31", "Ta 0.00 2.32 -2.31", "Ta -3.28 0.00 0.00", "Ta 3.28 0.00 0.00"]}}, "run_times": ["PBEsol relaxation of the host alone in the dipole's cell, with a search for lower electronic states, in our DFT code (408 atoms): 94 s on one H100.", "a search of a defect's sites and shapes, with the learned potential PET-MAD, 2 runs (252 to 408 atoms): 66 to 113 s each on 16 vCPUs (AMD EPYC, Intel Xeon).", "PBEsol relaxation of the defect in the dipole's cell, with a search for lower electronic states, in our DFT code, 4 runs (408 atoms): 83 to 94 s each on one H100.", "PBEsol single point of the host alone in the dipole's cell, on a finer mesh, in our DFT code (408 atoms): 31 s on one H100.", "PBEsol single point of the defect in the dipole's cell, on a finer mesh, in our DFT code (408 atoms): 34 s on one H100.", "r²SCAN single point of the defect in the dipole's cell, with a search for lower electronic states, in our DFT code (408 atoms): 138 s on one H100.", "r²SCAN single point of the host alone in the dipole's cell, with a search for lower electronic states, in our DFT code (408 atoms): 131 s on one H100.", "RPBE single point of the defect in the dipole's cell, with a search for lower electronic states, in our DFT code (408 atoms): 78 s on one H100.", "RPBE single point of the host alone in the dipole's cell, with a search for lower electronic states, in our DFT code (408 atoms): 87 s on one H100.", "PBEsol relaxation of the host alone in the perfect supercell, with a search for lower electronic states, in our DFT code (252 atoms): 33 s on one H100.", "PBEsol relaxation of the defect in the perfect supercell, with a search for lower electronic states, in our DFT code (252 atoms): 34 s on one H100.", "PBEsol single point of the host alone in the perfect supercell, on a finer mesh, in our DFT code (252 atoms): 27 s on one H100.", "PBEsol single point of the defect in the perfect supercell, on a finer mesh, in our DFT code (252 atoms): 28 s on one H100.", "r²SCAN single point of the defect in the perfect supercell, with a search for lower electronic states, in our DFT code (252 atoms): 53 s on one H100.", "r²SCAN single point of the host alone in the perfect supercell, with a search for lower electronic states, in our DFT code (252 atoms): 57 s on one H100.", "RPBE single point of the defect in the perfect supercell, with a search for lower electronic states, in our DFT code (252 atoms): 31 s on one H100.", "RPBE single point of the host alone in the perfect supercell, with a search for lower electronic states, in our DFT code (252 atoms): 38 s on one H100."]}